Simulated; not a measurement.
{"series": "Adsorption of AlMe2Cl on rutile TiO₂(110), beyond DFT", "what_changes": "how the surface is ended", "about": "These values are gathered from the members' own records, and the series may have further members that aren't given here. A pair of members is compared in the methods that have both. The methods disagree on it if two put it in opposite orders, each by more than any stated margin, and it's otherwise too close to tell if one is within that margin. Signs are counted likewise. A percentage is null where the mean size is within the margin. Agreement between methods doesn't show that they're right.", "quantities": [{"quantity": "adsorption energy, in eV", "methods_and_checks": ["Plane-wave PAW DFT, with one adsorbate in a periodic slab's cell. A learned potential proposed the poses, r²SCAN+rVV10 relaxed the best, and the other functionals took its lowest structure, which they relaxed again on metals and left as it was elsewhere, so another form may be lower in them. Each value is for the lowest structure found in which the adsorbate stays whole, counted from the clean slab and the free adsorbate, and is negative for binding. A member that reacted in every start, or in effect in its lowest structure, is missing. Reactions weren't searched for and no barrier was calculated, so a member with no remark on a lower product may be only metastable too. Members can also differ in their cell, as each one's coverage shows, and unlike surfaces in their slab's thickness and in how fully they're ended. The methods beyond DFT are single points on r²SCAN+rVV10's structures. The RPA takes the whole slab and PBEsol's orbitals, and rSE adds renormalised single excitations. A CCSD(T)-corrected value is RPA+rSE's on the slab, or failing that r²SCAN+rVV10's, plus CCSD(T)'s difference from it on a capped cluster."], "members": [{"member": "bare rutile TiO₂(110)", "note": "0.9 per nm²; Cl bonded to the surface's Ti at 2.46 Å; counted from the monomer, though its vapour can be largely dimers; in r²SCAN+rVV10 its class is unchecked against measurements; in RPA+rSE its class is unchecked against measurements", "RPA+rSE": -2.31, "RPA": -1.84, "r²SCAN+rVV10": -2.1, "rev-vdW-DF2": -1.81, "RPBE-D3": -1.73, "HSE06-D3": -2.27, "ωB97M-V": -2.12}, {"member": "chlorinated rutile TiO₂(110), with 2.6 terminal Cl and 2.6 bridging Cl per nm²", "note": "0.9 per nm²; Cl bonded to the surface's Ti at 2.48 Å; counted from the monomer, though its vapour can be largely dimers; the search also met a lower product of a reaction, at -3.47 eV in r²SCAN+rVV10; in r²SCAN+rVV10 its class is unchecked against measurements; in RPA+rSE its class is unchecked against measurements", "RPA+rSE": -2.12, "RPA": -1.39, "r²SCAN+rVV10": -1.7, "rev-vdW-DF2": -1.45, "RPBE-D3": -1.32, "HSE06-D3": -1.85, "ωB97M-V": -1.72}], "agreement": {"margin": 0.05, "all methods": {"on_each_member's_sign": {"agree": 2, "disagree": 0}, "on_each_pair's_order": {"agree": 1, "disagree": 0}}, "RPA against RPA+rSE": {"on_each_member's_sign": {"agree": 2, "disagree": 0}, "on_each_pair's_order": {"agree": 1, "disagree": 0}, "mean_difference": 0.6, "mean_absolute_difference_as_percent_of_the_mean_size": 27.1, "mean_absolute_difference_in_changes_between_members_as_percent_of_their_mean_size": 136.8}, "r²SCAN+rVV10 against RPA+rSE": {"on_each_member's_sign": {"agree": 2, "disagree": 0}, "on_each_pair's_order": {"agree": 1, "disagree": 0}, "mean_difference": 0.315, "mean_absolute_difference_as_percent_of_the_mean_size": 14.2, "mean_absolute_difference_in_changes_between_members_as_percent_of_their_mean_size": 110.5}, "rev-vdW-DF2 against RPA+rSE": {"on_each_member's_sign": {"agree": 2, "disagree": 0}, "on_each_pair's_order": {"agree": 1, "disagree": 0}, "mean_difference": 0.585, "mean_absolute_difference_as_percent_of_the_mean_size": 26.4, "mean_absolute_difference_in_changes_between_members_as_percent_of_their_mean_size": 89.5}, "RPBE-D3 against RPA+rSE": {"on_each_member's_sign": {"agree": 2, "disagree": 0}, "on_each_pair's_order": {"agree": 1, "disagree": 0}, "mean_difference": 0.69, "mean_absolute_difference_as_percent_of_the_mean_size": 31.2, "mean_absolute_difference_in_changes_between_members_as_percent_of_their_mean_size": 115.8}, "HSE06-D3 against RPA+rSE": {"on_each_member's_sign": {"agree": 2, "disagree": 0}, "on_each_pair's_order": {"agree": 1, "disagree": 0}, "mean_difference": 0.155, "mean_absolute_difference_as_percent_of_the_mean_size": 7.0, "mean_absolute_difference_in_changes_between_members_as_percent_of_their_mean_size": 121.1}, "ωB97M-V against RPA+rSE": {"on_each_member's_sign": {"agree": 2, "disagree": 0}, "on_each_pair's_order": {"agree": 1, "disagree": 0}, "mean_difference": 0.295, "mean_absolute_difference_as_percent_of_the_mean_size": 13.3, "mean_absolute_difference_in_changes_between_members_as_percent_of_their_mean_size": 110.5}}}]}